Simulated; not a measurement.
{"property": "nucleation of a metal on a surface: a small cluster, flat against heaped", "metal": "In", "atoms": 6, "substrate": "bare MgO(100)", "series": ["In clusters on bare MgO(100), by the number of atoms", "Clusters of 6 atoms on bare MgO(100), by the metal", "Clusters of 6 In atoms, by the substrate"], "slab": "The slab was cut from the bulk crystal, with 3 planes, of which the lowest is held. Its back is bare and relaxed. Its cell has 96 atoms.", "method": "Plane-wave PAW DFT, with a dipole correction, a 2×2 k-mesh shifted off Γ and 0.03 eV of Gaussian smearing, from which the energies are extrapolated to none. r²SCAN+rVV10 (cutoff 570 eV) chose the structures. PBEsol (510 eV) and rev-vdW-DF2 (510 eV) relaxed those again wherever they give a value, with no wider search. All are on r²SCAN+rVV10's lattice. HSE06+D3(BJ) (510 eV) gives single points on r²SCAN+rVV10's structures. In the DFT code each final energy had a search for lower electronic states with collinear spins, which doesn't try every magnetic order. There is no spin–orbit, zero-point or thermal term, and no vibrations were calculated. The free atom is in each method's lowest state, which needn't be the real atom's.", "search": "The learned potentials PET-MAD-S v1.6.0 and PET-OMat-S v1.0.0 (with D3) and a third one relaxed 490 random, grown and altered starts, and any that split or came within 4.3 Å of its periodic image was dropped. r²SCAN+rVV10 at 450 eV on a 1×1 k-mesh shifted off Γ began to relax 21 of their low structures, and went on with 6, of which 2 had the full settings. A potential also chose some of the relaxations' steps, but every structure here ends on DFT's own forces (at most 0.06 eV/Å, or 0.08 in the other relaxed methods).", "definitions": "A cluster is heaped if an atom sits on top of others, or stands over 1.2 Å above one and clearly further from the slab, so an upright one counts. Any other is called flat, and can be tilted, puckered or even three-dimensional. Either may be a saddle. One under which a bond of the slab has parted counts apart, as reacted. Reactions, alloying and defects weren't searched for. But for their difference, the energies are of the lower of flat and heaped, and a positive binding is a gain.", "known_errors": "This method missed our own marks against measurements. In r²SCAN+rVV10, dimers' binding on metals had a median error of 47% (0.09 eV; always guessing the measured median gives 34%), too strong in 6 of 14, with the right sign in 10 of 11 changes over 0.1 eV. Lone atoms' binding, nearly all on metals, had a median error of 26% (0.53 eV; always guessing the measured median gives 15%), too strong in 21 of 26, with the right sign in 48 of 62 changes over 0.1 eV. Whether the flat cluster of six is the lower gave the observed wetting in 50 of 59 pairs, and wrongly said 'wets' in 9 and 'does not wet' in 0, while guessing that metals alone are wetted gets 50. No nitride, silica or passivated face was among these. A search of twice the effort from another seed, on 25 random pairs of this sort, ended over 0.1 eV lower for 8 of 129 structures and as much higher for 1 (by at most 1.2 eV, or 11% of that one's binding against free atoms). It found 6 forms that the first hadn't, and missed 3. With a denser mesh (and a metal one layer thicker) or a wider sheet, the binding per atom of 12 clusters of four against free atoms moved by at most 0.09 eV (2%). Heaped less flat moved by at most 0.11 eV (10% of its mean size), but for one case whose new search missed the lowest heap, by 2.0 eV.", "energies_eV": {"heaped less flat, for the whole cluster (positive if flat is lower)": {"r²SCAN+rVV10": 0.5, "PBEsol": 0.37, "rev-vdW-DF2": 0.36, "HSE06+D3(BJ)": 0.6}, "binding per atom, against lone adatoms": {"r²SCAN+rVV10": 1.12, "PBEsol": 1.24, "rev-vdW-DF2": 1.09, "HSE06+D3(BJ)": 1.15}, "binding of the last atom, against a lone adatom": {"r²SCAN+rVV10": 1.52, "PBEsol": 1.71, "rev-vdW-DF2": 1.5}, "binding per atom, against free atoms": {"r²SCAN+rVV10": 2.01, "PBEsol": 2.0, "rev-vdW-DF2": 1.8, "HSE06+D3(BJ)": 2.08}, "binding against two clusters, of 4 and 2 atoms": {"r²SCAN+rVV10": 1.12, "PBEsol": 1.29, "rev-vdW-DF2": 1.12, "HSE06+D3(BJ)": 1.3}, "binding against two clusters, of 3 and 3 atoms": {"r²SCAN+rVV10": 2.07, "PBEsol": 2.31, "rev-vdW-DF2": 2.02}}, "agreement_on_the_sign": {"heaped less flat, for the whole cluster (positive if flat is lower)": "all 4 methods agree", "binding per atom, against lone adatoms": "all 4 methods agree"}, "structures_in_r²SCAN+rVV10": {"surface_cell_ang": [[11.87, 0.0], [0.0, 11.87]], "flat": {"shape": "planar", "raised_atoms": 0, "distances_between_neighbours_ang": [2.92, 2.92, 3.06, 3.07, 3.09, 3.09, 3.14, 3.89, 3.9], "each_atom's_nearest_in_the_slab_ang": ["O 2.53", "O 2.49", "O 2.48", "O 2.56", "O 2.53", "O 2.56"], "heights_over_the_clean_slab's_highest_atom_but_H_ang": [2.55, 2.5, 2.47, 2.57, 2.55, 2.57], "largest_move_of_a_slab_atom_but_H_ang": 0.08, "bader_charge_e": -0.25, "atoms'_Hirshfeld_moments_muB": [0.0, 0.0, 0.0, 0.0, 0.0, 0.0], "moment_of_the_cell_muB": 0.0, "highest_filled_and_lowest_empty_level_on_the_mesh_from_the_vacuum_eV": [-3.84, -3.15], "binding_within_the_cluster_lifted_off_and_frozen_eV": 8.6, "binding_of_that_frozen_cluster_to_the_slab_eV": 3.44, "distance_to_its_periodic_image_ang": 5.7, "atoms_from_its_middle_ang": ["In -2.87 -1.37 0.02", "In 0.00 1.26 -0.03", "In 0.00 -1.88 -0.07", "In -3.06 1.68 0.03", "In 2.87 -1.37 0.02", "In 3.06 1.69 0.03"], "nearest_slab_atoms_ang": ["O 0.00 -1.52 -2.52", "O 0.00 1.45 -2.52", "O 2.96 -1.50 -2.51", "O -2.96 -1.50 -2.51", "O -2.96 1.47 -2.52", "O 2.96 1.47 -2.52", "Mg 1.50 -3.06 -2.55", "Mg -1.50 -3.05 -2.55", "Mg -4.47 2.99 -2.53", "Mg 4.47 2.98 -2.53", "Mg -1.50 -0.01 -2.58", "Mg 1.49 -0.02 -2.58", "Mg -1.49 3.01 -2.55", "Mg 1.49 3.01 -2.55", "Mg 4.49 -0.01 -2.54", "Mg -4.49 -0.01 -2.54"]}, "heaped": {"shape": "three-dimensional", "raised_atoms": 1, "distances_between_neighbours_ang": [2.87, 2.89, 2.94, 3.08, 3.09, 3.19, 3.21, 3.26, 3.3], "each_atom's_nearest_in_the_slab_ang": ["O 2.62", "O 2.55", "O 2.43", "O 2.45", "Mg 4.54", "O 2.54"], "heights_over_the_clean_slab's_highest_atom_but_H_ang": [2.59, 2.53, 2.49, 2.5, 4.51, 2.57], "largest_move_of_a_slab_atom_but_H_ang": 0.08, "bader_charge_e": -0.21, "atoms'_Hirshfeld_moments_muB": [0.0, 0.0, 0.0, 0.0, 0.0, 0.0], "moment_of_the_cell_muB": 0.0, "highest_filled_and_lowest_empty_level_on_the_mesh_from_the_vacuum_eV": [-4.08, -3.26], "binding_within_the_cluster_lifted_off_and_frozen_eV": 8.26, "binding_of_that_frozen_cluster_to_the_slab_eV": 3.29, "distance_to_its_periodic_image_ang": 5.9, "atoms_from_its_middle_ang": ["In 2.47 2.05 -0.27", "In -0.86 -1.57 -0.34", "In 2.19 -1.23 -0.37", "In -0.76 1.64 -0.37", "In 0.72 0.19 1.64", "In -3.76 -1.08 -0.29"], "nearest_slab_atoms_ang": ["O 2.24 -1.24 -2.81", "O -0.73 1.73 -2.81", "O -3.70 -1.23 -2.82", "O -0.72 -1.24 -2.86", "O 2.22 1.72 -2.86", "Mg -2.22 -2.78 -2.85", "Mg 3.74 3.24 -2.84", "Mg -2.24 0.26 -2.90", "Mg 0.76 0.24 -2.89", "Mg 0.75 -2.79 -2.89", "Mg -5.21 0.27 -2.89", "Mg 3.77 0.25 -2.89", "Mg 3.75 -2.76 -2.89", "Mg -2.25 3.25 -2.89", "Mg 0.76 3.27 -2.89"]}}, "states_in_HSE06+D3(BJ)": {"flat": {"moment_of_the_cell_muB": 0.0, "highest_filled_and_lowest_empty_level_on_the_mesh_from_the_vacuum_eV": [-3.84, -2.9]}, "heaped": {"moment_of_the_cell_muB": 0.0, "highest_filled_and_lowest_empty_level_on_the_mesh_from_the_vacuum_eV": [-4.12, -3.03]}, "clean slab": {"band_edges_from_the_vacuum_on_a_2x2_mesh_through_Gamma_eV": [-6.11, -1.22]}, "D3's_part_of_heaped_less_flat_which_can_jump_with_coordination_eV": 0.25}, "lone_adatom": {"binding_against_the_free_atom_eV": {"r²SCAN+rVV10": 0.89, "PBEsol": 0.77, "rev-vdW-DF2": 0.71, "HSE06+D3(BJ)": 0.93}, "in_r²SCAN+rVV10": {"each_atom's_nearest_in_the_slab_ang": ["O 2.39"], "heights_over_the_clean_slab's_highest_atom_but_H_ang": [2.48], "largest_move_of_a_slab_atom_but_H_ang": 0.09, "bader_charge_e": -0.04, "atoms'_Hirshfeld_moments_muB": [0.6], "moment_of_the_cell_muB": 1.0, "highest_filled_and_lowest_empty_level_on_the_mesh_from_the_vacuum_eV": [-3.09, -2.52]}}, "free_atom's_unpaired_electrons": {"r²SCAN+rVV10": 1.0, "PBEsol": 1.0, "rev-vdW-DF2": 1.0, "HSE06+D3(BJ)": 1.0}, "clean_slab_in_r²SCAN+rVV10": {"band_edges_from_the_vacuum_on_a_2x2_mesh_through_Gamma_eV": [-5.46, -1.36]}, "other_runs": "Those of the lone adatom, the clean slab and the other references are in this pair's record of two atoms, and each smaller cluster's in its own.", "run_times": ["relaxations with a learned potential, and not DFT, 5 runs (102 atoms): 1 to 24 s each on one shared H100.", "search for a cluster's structures on the learned potential PET-MAD-S v1.6.0 (102 atoms): 334 s on 8 vCPUs (Intel Xeon).", "search for a cluster's structures on the learned potential PET-OMat-S v1.0.0 (102 atoms): 462 s on 8 vCPUs (AMD EPYC).", "r²SCAN+rVV10 points of a first look at a cluster, in the DFT code, 8 runs (102 atoms): 141 to 443 s each on 8 vCPUs (AMD EPYC, AMD EPYC 9755, Intel Xeon).", "r²SCAN+rVV10 points of a first look at a cluster (first steps chosen on PET-MAD-S v1.6.0, corrected to them), in the DFT code, 7 runs (102 atoms): 133 to 645 s each on 8 vCPUs (AMD EPYC, AMD EPYC 9755, Intel Xeon).", "r²SCAN+rVV10 points of a first look at a cluster (first steps chosen on PET-OMat-S v1.0.0, corrected to them), in the DFT code, 6 runs (102 atoms): 208 to 373 s each on 8 vCPUs (AMD EPYC, AMD EPYC 9755, Intel Xeon).", "r²SCAN+rVV10 points that relax a cluster, in the DFT code, 2 runs (102 atoms): 23 to 65 s each on 8 vCPUs (AMD EPYC, Intel Xeon).", "r²SCAN+rVV10 points that relax a cluster (first steps chosen on PET-OMat-S v1.0.0, corrected to them), in the DFT code, 2 runs (102 atoms): 119 to 991 s each on 8 vCPUs (AMD EPYC, Intel Xeon).", "r²SCAN+rVV10 points that relax a cluster (first steps chosen on PET-MAD-S v1.6.0, corrected to them), in the DFT code, 2 runs (102 atoms): 153 to 2,460 s each on 8 vCPUs (AMD EPYC, Intel Xeon).", "r²SCAN+rVV10 points that relax a cluster, with the search for lower states (first steps chosen on PET-OMat-S v1.0.0, corrected to them), in the DFT code, 2 runs (102 atoms): 277 to 399 s each on 16 vCPUs (AMD EPYC).", "PBEsol points that relax a cluster, with the search for lower states (first steps chosen on PET-OMat-S v1.0.0, corrected to them), in the DFT code, 2 runs (102 atoms): 205 to 383 s each on 16 vCPUs (AMD EPYC, Intel Xeon).", "rev-vdW-DF2 points that relax a cluster, with the search for lower states (first steps chosen on PET-OMat-S v1.0.0, corrected to them), in the DFT code, 2 runs (102 atoms): 243 to 270 s each on 16 vCPUs (AMD EPYC, Intel Xeon).", "HSE06+D3(BJ) single point of a cluster on its slab, with the search for lower states, in the DFT code, 2 runs (102 atoms): 48 to 50 s each on one H100.", "r²SCAN+rVV10 single points of a cluster lifted off its slab, with the search for lower states, in the DFT code, 2 runs (6 atoms): 544 to 635 s each on 8 vCPUs (Intel Xeon)."]}